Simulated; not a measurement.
{"formula": "FrCmTe4", "space_group": "P4/nbm", "property": "a calculation that gave no result", "of": {"calculation": "an absorption spectrum", "settings": {"gap": "HSE06", "wavelength": 589, "thickness": 500}}, "method": {"name": "an absorption spectrum, for the crystal as relaxed in r²SCAN+rVV10", "program": "dft"}, "notes": ["The remaining notes are on the crystal's structure and ground state.", "Nearly all the compounds of Cm and Fr from which the hull is built are copies of like elements' compounds, so a missing competing phase is likelier than usual.", "Without spin–orbit coupling, a narrow gap in r²SCAN+rVV10 of a compound of Sb, Te, Hg or Tl can be too wide as well as too narrow.", "r²SCAN+rVV10 can choose the wrong magnetic order, or give one to a crystal that really has none."], "caution": "The crystal's structure or ground state is in some doubt; see the notes after the results.", "structure": {"origin_choice": 2, "cell": {"a": 6.912, "c": 9.616}, "sites": [["Fr", "2a", 0.25, 0.25, 0], ["Cm", "2b", 0.25, 0.25, 0.5], ["Te", "8m", 0.1069, 0.8931, 0.3075]], "relaxed_in": "r²SCAN+rVV10", "starting_structure": "a guess, made by putting other elements into another crystal's structure, with its cell estimated from like compounds, by learned potentials and a fit to DFT's volumes"}, "ground_state": {"method": "r²SCAN+rVV10", "program": "dft", "energy_above_hull_meV_per_atom": 0, "magnetic_order": "antiferromagnetic"}, "notes_on_the_results": {"notes": ["It was stopped before it finished.", "The remaining notes are on the crystal's structure and ground state.", "The ground state's band edges weren't searched for again with spin–orbit coupling, so its gap with that may be too wide."]}, "run_times": {"this_calculation": ["r²SCAN+rVV10 single point with independent-particle optics, unfinished (24 atoms, 48 k-points, 202 empty bands, spin-polarised): 5.0 h on 16 vCPUs (Intel Xeon)."]}}